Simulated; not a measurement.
{"formula": "CsLu2F8", "space_group": "Cmmm", "property": "refractive index and optical absorption", "method": {"name": "r²SCAN by independent particles, moved to HSE06's gap, without excitons, local fields, phonons or spin–orbit coupling", "program": "dft", "known_error": "We have no test on magnets, and in our tests on 54 other crystals with direct gaps over 1.2 eV, it missed the refractive index measured below the gap by 3% on average."}, "notes": ["Spin–orbit coupling, which is left out, may change the gap and this spectrum.", "r²SCAN puts lutetium's filled 4f level too high, so it may form the valence top here or mix into it, where a real crystal's doesn't.", "The onsets share the error of HSE06's gap. We have no test on such magnets, and in our tests on 44 magnetic insulators of 3d metals HSE06 missed the measured gap by 0.7 eV on average.", "The remaining notes are on the crystal's structure and ground state.", "r²SCAN puts Lu's filled 4f levels above fluorine's 2p band, so a fluoride's gap can be too narrow in r²SCAN. In our tests two Lu fluorides' gaps lay 1.2 to 1.3 eV under those with Y in place of Lu, against 0.2 to 0.3 in HSE06.", "Where the moments lie on non-metals, the gap in r²SCAN can be far narrower than a hybrid functional's.", "r²SCAN can choose the wrong magnetic order, or give one to a crystal that really has none."], "caution": "Some of these results are doubtful; see the notes after them.", "values": {"refractive_index_at_long_wavelengths": 1.56, "electronic_permittivity": 2.44, "refractive_index_at_589_nm": 1.58, "refractive_index_at_589_nm_by_polarisation": {"along a": 1.51, "along b": 1.51, "along c": 1.72}, "birefringence_at_long_wavelengths": 0.178, "birefringence_at_589_nm": 0.211, "abbe_number": 36, "onset_of_direct_absorption_at_1_per_μm_eV": 3.81, "onset_above_band_gap_eV": 0.31, "onset_of_direct_absorption_at_10_per_μm_eV": 4.9, "direct_absorption_at_589_nm_per_μm": 0, "efficiency_of_an_ideal_solar_cell_0.5_μm_thick_by_direct_absorption_percent": 0.4}, "structure": {"cell": {"a": 6.828, "b": 11.427, "c": 4.286}, "sites": [["Cs", "2a", 0, 0, 0], ["Lu", "4j", 0, 0.3059, 0.5], ["F", "4i", 0, 0.2788, 0], ["F", "4l", 0, 0.5, 0.2749], ["F", "8q", 0.1921, 0.1479, 0.5]], "relaxed_in": "r²SCAN", "starting_structure": "a guess, made by putting other elements into another crystal's structure, and relaxing or resizing it with learned potentials"}, "ground_state": {"method": "r²SCAN", "program": "dft", "energy_above_hull_meV_per_atom": 10, "magnetic_order": "antiferromagnetic"}, "notes_on_the_results": {"notes": ["Every transition is moved up by 2.39 eV, which makes the least direct gap 3.57 eV, as in HSE06. The band gap in HSE06 is 3.50 eV, and without phonons nothing is absorbed between the two.", "The transition across r²SCAN's least direct gap is forbidden or nearly so: its Kane energy 2|p|²/m is under 0.01 eV. The first transition at that point whose mean Kane energy is 1 eV or more lies 1.38 eV higher.", "Some polarisation reaches 1 per μm at 3.74 eV, and each has done so by 7.81 eV. But they don't all reach it at once until 10.53 eV. By axis, it is first reached at 7.81 eV along a, 3.82 eV along b and 3.74 eV along c.", "Up to 11 eV, the mean ε₂, smoothed by 0.1 eV, has peaks of 0.32 at 4.0 eV, 2.7 at 5.0 eV and 0.65 at 7.0 eV.", "The shift exceeds the gap that it corrects, so the strength of the absorption near the edge is uncertain. Where that absorption is strong, the index is uncertain too, even at long wavelengths. In a magnet one shift for all transitions is crude, and those within an ion's own shell, which colour many such crystals, are missing."]}, "run_times": {"this_property": ["HSE06 single point with band energies (22 atoms, 30 k-points, bands at 6 k-points, spin-polarised): 74 s on 16 vCPUs (Intel Xeon).", "r²SCAN single point with independent-particle optics (22 atoms, 126 k-points, 205 bands, k·p interpolation between the k-points, spin-polarised): 2.0 min on 16 vCPUs (Intel Xeon).", "r²SCAN single point with independent-particle optics (22 atoms, 126 k-points, 1 k-point for the optics, 49 empty bands, spin-polarised): 38 s on 16 vCPUs (Intel Xeon).", "Together these used 61 vCPU-minutes."]}}